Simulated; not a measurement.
{"material": "P31c Ge₃N₄(10-10) on R3m MoS₂(0001)", "family": "junctions of semiconductors and insulators", "design": {"substrate": "MoS2 R3m", "film": "Ge3N4", "fit": 1}, "method": "One abrupt interface between two stoichiometric slabs in vacuum, at 0 K, with the film strained to the substrate. Indices are on the axes of each space group's standard setting. Each crystal was relaxed beforehand in r²SCAN+rVV10 in VASP. The learned potential PET-MAD ranked its faces and endings, and with D3 chose the arrangement, and but for magnetic metals and some other magnets set the film's thinning and inner displacements and each slab's far face, which DFT holds as they are. r²SCAN+rVV10 in our DFT code (PAW, 480 eV, dipole correction) relaxed up to 6 Å on each side of the interface, and the same atoms of each slab alone, for up to three pairs of endings. The values are those of the pair with the highest work of separation less the cost of its two cuts, which is the potential's less what the bare slabs gain in DFT. Band edges are those of the unstrained bulk crystals in HSE06, plus any spin–orbit shift from r²SCAN in VASP, lined up by the atoms' potentials in each slab's middle, and followed to the interface along any field there.", "check_against_measurements": {"summary": "The valence offsets were compared with published measurements on 103 pairs, whatever face was measured, and the conduction offsets on 40, many of them derived from measured gaps. They were 0.91 and 0.93 eV off (root mean square). Half of the valence offsets were within 0.38 eV, but 19 missed by over 1 eV, and the worst by 3.9 eV. Sorted afterwards, those with a face that is said to be made neutral by a partly filled plane, or with a warning of a field, did no better than predicting no change, and those with a gap of over 6 eV were about 1.2 eV off. The work and the dipole are unchecked. About a fifth of the library was added after this comparison: most of its magnets, ordered alloys and semimetals, every crystal of over 24 atoms, and those with Pr, Nd or a noble gas.", "properties": {"valence offset": {"bar": "missed, with a mean error in a change of 0.92 eV, against a bar of 0.35 and 1.76 for predicting no change", "least_change_taken_as_resolved": "0.95 eV"}, "conduction offset": {"bar": "missed, with a mean error in a change of 0.70 eV, against a bar of 0.35 and 1.42 for predicting no change", "least_change_taken_as_resolved": "0.95 eV"}}}, "known_limit": "Our DFT code often warns that a k-mesh, which is shifted off Γ, lacks the crystal's symmetry. For 107 bulk crystals with that warning, the HSE06 gaps were within 0.1 eV of VASP's. Its effect on the slabs is untested.", "warnings": ["Only those faces of Ge₃N₄ that have small cells were tried, so it may have one of lower energy.", "Nothing tests how far the two crystals would react in time, or whether this interface could be grown. Other faces, endings or oxygen contents can give very different values."], "caution": "Some of these results are doubtful; see the notes after them.", "substrate": {"formula": "MoS2", "space_group": "R3m", "lattice_lengths_A": [3.178, 3.178, 18.608], "face": "(0001)", "cells_in_the_ending": 1, "outer_planes_before_relaxing": "S, Mo at 1.6 Å", "on_the_relaxed_bare_face": "each element's outermost atom lies at a depth of 0.0 Å for S and 1.6 Å for Mo", "hse06_gap_eV": 1.41, "r2scan_rvv10_gap_without_spin_orbit_coupling_eV": 1.02, "spin_orbit_coupling_included": true, "bare_ionisation_energy_eV": 5.74, "bare_electron_affinity_eV": 4.33}, "film": {"formula": "Ge3N4", "space_group": "P31c", "lattice_lengths_A": [8.207, 8.207, 5.936], "face": "(10-10)", "cells_in_the_ending": 1, "outer_planes_before_relaxing": "Ge, GeN at 0.7 Å, N₄ at 1.3 Å, Ge at 1.8 Å (the cut goes through a plane of Ge₂, and leaves it partly filled, with Ge)", "on_the_relaxed_bare_face": "each element's outermost atom lies at a depth of 0.0 Å for Ge and 0.1 Å for N", "note": "The lattice lengths are the unstrained crystal's, and the bare levels the strained film's.", "hse06_gap_eV": 3.82, "r2scan_rvv10_gap_without_spin_orbit_coupling_eV": 2.77, "spin_orbit_coupling_included": true, "bare_ionisation_energy_eV": 6.58, "bare_electron_affinity_eV": 2.76}, "fit": "2 cells of Ge₃N₄(10-10) on 11 of MoS₂(0001), with [1-210] along [41-50], in 96.2 Å² and 300 atoms; the film is strained by +3.4% and −4.5% in the plane and +0.2% along its normal", "values": {"valence_offset_eV": -0.01, "conduction_offset_eV": 2.41, "work_of_separation_J_per_m2": 0.55, "shortest_distance_across_A": 2.42, "interface_dipole_eV": 0.84, "alignment": "between types I and II, as the two valence edges are nearly level"}, "standard_errors": {}, "definitions": {"valence_offset_eV": "The film's valence edge less the substrate's.", "conduction_offset_eV": "The film's conduction edge less the substrate's.", "work_of_separation_J_per_m2": "The energy to part the interface into two relaxed slabs, with the film still strained.", "shortest_distance_across_A": "The shortest distance between an atom of the substrate and one of the film.", "interface_dipole_eV": "How far joining raises the film's levels against the substrate's, from where a common vacuum level puts them."}, "search": ["the learned potential PET-MAD, with D3's dispersion, relaxed 32 placings, and has a work of separation of 0.67 J/m² for this one", "MoS₂ ends, before relaxing and in one cell of its face, in S, Mo at 1.6 Å", "Ge₃N₄ ends, before relaxing and in one cell of its face, in Ge, GeN at 0.7 Å, N₄ at 1.3 Å, Ge at 1.8 Å (the cut goes through a plane of Ge₂, and leaves it partly filled, with Ge)"], "other_endings": [], "bonding": "shortest distance across 2.42 Å (Ge–S, the film's atom first); contacts within 1.17 times their covalent radii and 0.7 Å of both atoms' shortest: Ge–S 2.1 per nm² at 2.42–2.45 Å", "structure": {"cell_A": [[-1.589, 8.256, 0.0], [-11.121, -2.752, 0.0], [0.0, 0.0, 57.6]], "symbols": "S Mo S S Mo S S Mo S S Mo S S Mo S S Mo S S Mo S S Mo S S Mo S S Mo S S Mo S S Mo S S Mo S S Mo S S Mo S S Mo S S Mo S S Mo S S Mo S S Mo S S Mo S S Mo S S Mo S S Mo S S Mo S S Mo S S Mo S S Mo S S Mo S S Mo S S Mo S S Mo S S Mo S S Mo S S Mo S S Mo S S Mo S S Mo S S Mo S S Mo S S Mo S S Mo S S Mo S S Mo S Ge Ge N N N N N Ge Ge Ge Ge N N N N N N Ge Ge Ge Ge N N N N N Ge Ge Ge Ge N N N N N Ge Ge Ge Ge N N N N N N Ge Ge Ge Ge N N N N N Ge Ge Ge Ge N N N N N Ge Ge Ge Ge N N N N N N Ge Ge Ge Ge N N N N N Ge Ge Ge Ge N N N N N Ge Ge Ge Ge N N N N N N Ge Ge Ge Ge N N N N N Ge Ge Ge Ge N N N N N Ge Ge Ge Ge N N N N N N Ge Ge Ge Ge N N N N N Ge Ge Ge Ge N N N N N Ge Ge Ge Ge N N N N N N Ge Ge Ge Ge N N N N N Ge Ge", "substrate_atoms": 132, "positions_from_the_learned_potential_A": [[-7.95, 0.93, 6.66], [-7.95, 2.76, 8.22], [-7.95, 0.93, 9.77], [-9.53, -0.0, 12.8], [-9.53, 1.83, 14.36], [-9.53, 0.0, 15.91], [-9.53, 1.83, 19.01], [-7.94, 0.92, 20.56], [-9.53, 1.83, 22.12], [-7.96, 0.9, 25.17], [-7.93, 2.74, 26.74], [-7.92, 0.83, 28.24], [-9.53, 3.68, 6.66], [-9.54, 5.51, 8.22], [-9.53, 3.68, 9.77], [-11.12, 2.75, 12.8], [-11.12, 4.59, 14.36], [-11.12, 2.75, 15.91], [-11.12, 4.59, 19.01], [-9.53, 3.67, 20.56], [-11.12, 4.59, 22.12], [-9.51, 3.64, 25.17], [-9.52, 5.48, 26.71], [-9.53, 3.66, 28.29], [-4.77, 0.93, 6.66], [-4.77, 2.76, 8.22], [-4.77, 0.93, 9.77], [-6.36, 0.0, 12.8], [-6.36, 1.83, 14.36], [-6.36, 0.0, 15.91], [-6.36, 1.83, 19.01], [-4.77, 0.92, 20.56], [-6.36, 1.83, 22.12], [-4.77, 0.9, 25.1], [-4.77, 2.76, 26.65], [-4.75, 0.94, 28.19], [-6.36, 3.68, 6.66], [-6.36, 5.51, 8.22], [-6.36, 3.68, 9.77], [-7.94, 2.75, 12.8], [-7.94, 4.59, 14.36], [-7.94, 2.75, 15.91], [-7.94, 4.59, 19.01], [-6.36, 3.67, 20.56], [-7.94, 4.59, 22.12], [-6.38, 3.65, 25.13], [-6.35, 5.48, 26.69], [-6.32, 3.67, 28.26], [-7.95, 6.43, 6.66], [-6.36, 0.01, 8.22], [-7.95, 6.43, 9.77], [-9.53, 5.5, 12.8], [-7.94, -0.92, 14.36], [-9.53, 5.5, 15.91], [-7.94, -0.92, 19.01], [-7.94, 6.42, 20.56], [-7.94, -0.92, 22.12], [-7.95, 6.39, 25.13], [-6.33, -0.04, 26.68], [-7.93, 6.39, 28.26], [-1.59, 0.93, 6.66], [-1.59, 2.76, 8.22], [-1.59, 0.93, 9.77], [-3.18, 0.0, 12.8], [-3.18, 1.83, 14.36], [-3.18, 0.0, 15.91], [-3.18, 1.83, 19.01], [-1.59, 0.92, 20.56], [-3.18, 1.83, 22.12], [-1.57, 0.91, 25.14], [-1.6, 2.78, 26.68], [-1.64, 0.94, 28.19], [-3.18, 3.68, 6.66], [-3.18, 5.51, 8.22], [-3.18, 3.68, 9.77], [-4.77, 2.75, 12.8], [-4.77, 4.59, 14.36], [-4.77, 2.75, 15.91], [-4.77, 4.59, 19.01], [-3.18, 3.67, 20.56], [-4.77, 4.59, 22.12], [-3.17, 3.67, 25.1], [-3.18, 5.51, 26.67], [-3.21, 3.68, 28.22], [-4.77, 6.43, 6.66], [-3.18, 0.01, 8.22], [-4.77, 6.43, 9.77], [-6.36, 5.5, 12.8], [-4.77, -0.92, 14.36], [-6.36, 5.5, 15.91], [-4.77, -0.92, 19.01], [-4.77, 6.42, 20.56], [-4.77, -0.92, 22.12], [-4.77, 6.41, 25.11], [-3.2, -0.01, 26.66], [-4.76, 6.42, 28.23], [-9.53, -1.83, 6.66], [-9.54, 0.01, 8.22], [-9.53, -1.82, 9.77], [-0.0, 0.0, 12.8], [-11.12, -0.92, 14.36], [-11.12, -2.75, 15.91], [-11.12, -0.92, 19.01], [-9.53, -1.83, 20.56], [-11.12, -0.92, 22.12], [-9.53, -1.86, 25.16], [-9.55, -0.04, 26.72], [-9.52, -1.88, 28.26], [-11.12, 0.93, 6.66], [-11.12, 2.76, 8.22], [-11.12, 0.93, 9.77], [-1.59, 2.75, 12.8], [-1.59, 4.59, 14.36], [-1.59, 2.75, 15.91], [-1.59, 4.59, 19.01], [-11.12, 0.92, 20.56], [-1.59, 4.59, 22.12], [-11.11, 0.91, 25.15], [-11.11, 2.74, 26.73], [-11.13, 0.91, 28.27], [-1.59, 6.43, 6.66], [-0.0, 0.01, 8.22], [-1.59, 6.43, 9.77], [-3.18, 5.5, 12.8], [-3.18, 7.34, 14.36], [-3.18, 5.5, 15.91], [-3.18, 7.34, 19.01], [-1.59, 6.42, 20.56], [-3.18, 7.34, 22.12], [-1.56, 6.42, 25.15], [-12.7, 5.47, 26.73], [-1.61, 6.39, 28.27], [-10.12, -0.63, 50.94], [-1.53, -0.32, 50.18], [-2.76, 0.89, 50.79], [-11.14, -1.89, 50.26], [-3.36, 6.27, 50.54], [-4.74, 2.47, 50.34], [-2.04, 3.85, 49.91], [-2.99, 2.4, 49.67], [-11.57, 1.28, 49.05], [-11.04, -1.77, 48.36], [-2.71, 5.43, 49.11], [-12.07, 2.91, 48.38], [-1.23, -0.25, 48.25], [-3.03, 1.92, 47.88], [-11.33, -0.07, 47.83], [-5.51, 7.22, 47.8], [-3.77, 4.83, 47.7], [-11.05, 4.04, 47.36], [-2.69, 0.21, 47.28], [-3.29, 3.34, 46.75], [-11.38, 0.23, 46.04], [-4.7, 2.95, 45.66], [-1.9, 3.59, 45.62], [-11.43, 4.22, 45.53], [-2.83, 0.12, 45.46], [-11.28, -1.37, 45.15], [-9.76, -2.33, 44.85], [-10.79, 2.87, 44.45], [-1.66, 0.81, 44.24], [-2.22, 3.87, 43.83], [-3.74, 4.82, 43.54], [-11.96, 2.18, 43.23], [-2.29, 2.16, 43.15], [-5.47, 7.03, 43.07], [-2.71, 7.77, 43.03], [-3.84, 6.4, 42.6], [-12.42, 5.42, 41.94], [-11.84, 2.29, 41.41], [-1.87, 2.01, 41.37], [-11.26, -1.25, 41.1], [-1.92, 3.78, 40.82], [-3.82, 6.07, 40.78], [-12.16, 4.0, 40.78], [-4.7, 3.09, 40.74], [-2.92, 0.81, 40.47], [-10.21, -0.05, 40.19], [-3.5, 4.36, 40.16], [-4.08, 7.48, 39.63], [-12.18, 4.34, 38.97], [-5.49, 7.08, 38.53], [-2.69, 7.72, 38.49], [-10.63, 0.09, 38.41], [-3.62, 4.24, 38.33], [-12.08, 2.76, 38.02], [-10.56, 1.8, 37.73], [-10.0, -1.26, 37.32], [-2.45, 4.94, 37.11], [-1.42, -0.26, 36.71], [-2.94, 0.69, 36.42], [-11.17, -1.95, 36.11], [-3.08, 6.28, 36.03], [-4.68, 2.9, 35.95], [-1.92, 3.64, 35.91], [-3.04, 2.29, 35.5], [-11.63, 1.28, 34.81], [-11.02, -1.86, 34.28], [-2.71, 6.1, 34.19], [-12.12, 2.77, 33.85], [-2.74, 7.9, 33.77], [-3.0, 1.98, 33.72], [-11.38, -0.15, 33.7], [-4.01, -0.95, 33.32], [-3.73, 4.95, 33.18], [-11.04, 3.37, 32.44], [-2.7, 0.29, 33.15], [-3.23, 3.32, 32.47], [-11.38, 0.31, 31.91], [-4.84, 3.14, 31.65], [-1.97, 3.15, 31.17], [-11.56, 4.23, 30.96], [-2.83, 0.17, 31.3], [-11.15, -1.21, 30.88], [-9.84, -2.34, 31.38], [-1.81, 1.4, 30.51], [-4.56, 0.75, 50.94], [-7.09, -1.69, 50.18], [-8.32, -0.49, 50.79], [-5.58, -0.52, 50.26], [-8.92, 4.9, 50.54], [-10.3, 1.09, 50.34], [-7.6, 2.47, 49.91], [-8.55, 1.02, 49.67], [-6.01, 2.66, 49.05], [-5.48, -0.39, 48.36], [-8.27, 4.05, 49.11], [-6.51, 4.29, 48.38], [-6.79, -1.63, 48.25], [-8.59, 0.54, 47.88], [-5.77, 1.3, 47.83], [-11.07, 5.84, 47.8], [-9.33, 3.46, 47.7], [-5.49, 5.41, 47.36], [-8.25, -1.16, 47.28], [-8.85, 1.96, 46.75], [-5.82, 1.6, 46.04], [-10.26, 1.58, 45.66], [-7.46, 2.22, 45.62], [-5.86, 5.59, 45.53], [-8.39, -1.26, 45.46], [-5.72, 0.01, 45.15], [-4.2, -0.95, 44.85], [-5.23, 4.25, 44.45], [-7.22, -0.56, 44.24], [-7.78, 2.49, 43.83], [-9.3, 3.45, 43.54], [-6.4, 3.55, 43.23], [-7.85, 0.78, 43.15], [-11.03, 5.66, 43.07], [-8.27, 6.39, 43.03], [-9.4, 5.02, 42.6], [-6.86, 6.8, 41.94], [-6.28, 3.67, 41.41], [-7.43, 0.63, 41.37], [-5.7, 0.12, 41.1], [-7.48, 2.41, 40.82], [-9.38, 4.69, 40.78], [-6.6, 5.38, 40.78], [-10.26, 1.72, 40.74], [-8.48, -0.57, 40.47], [-4.65, 1.32, 40.19], [-9.06, 2.98, 40.16], [-9.64, 6.11, 39.63], [-6.62, 5.71, 38.97], [-11.05, 5.7, 38.53], [-8.25, 6.34, 38.49], [-5.07, 1.47, 38.41], [-9.18, 2.87, 38.33], [-6.52, 4.13, 38.02], [-5.0, 3.18, 37.73], [-4.44, 0.12, 37.32], [-8.01, 3.56, 37.11], [-6.98, -1.64, 36.71], [-8.5, -0.68, 36.42], [-5.61, -0.57, 36.11], [-8.64, 4.91, 36.03], [-10.24, 1.53, 35.95], [-7.48, 2.26, 35.91], [-8.6, 0.91, 35.51], [-6.07, 2.66, 34.82], [-5.46, -0.48, 34.28], [-8.27, 4.73, 34.2], [-6.56, 4.15, 33.87], [-8.3, 6.53, 33.77], [-8.56, 0.61, 33.74], [-5.82, 1.23, 33.72], [-9.56, -2.32, 33.31], [-9.31, 3.58, 33.22], [-5.48, 4.74, 32.45], [-8.25, -1.07, 33.15], [-8.8, 1.97, 32.51], [-5.83, 1.7, 31.93], [-10.4, 1.77, 31.66], [-7.54, 1.86, 31.23], [-6.09, 5.59, 31.0], [-8.37, -1.15, 31.29], [-5.65, 0.17, 30.9], [-4.34, -0.98, 31.4], [-7.43, 0.14, 30.5]], "relaxed_positions_A": [[-7.95, 0.93, 6.66], [-7.95, 2.76, 8.22], [-7.95, 0.93, 9.77], [-9.53, 0.0, 12.8], [-9.53, 1.83, 14.36], [-9.53, 0.0, 15.91], [-9.53, 1.83, 19.01], [-7.94, 0.92, 20.56], [-9.53, 1.83, 22.12], [-7.95, 0.89, 25.21], [-7.94, 2.74, 26.76], [-7.93, 0.83, 28.27], [-9.53, 3.68, 6.66], [-9.54, 5.51, 8.22], [-9.53, 3.68, 9.77], [-11.12, 2.75, 12.8], [-11.12, 4.59, 14.36], [-11.12, 2.75, 15.91], [-11.12, 4.59, 19.01], [-9.53, 3.67, 20.56], [-11.12, 4.59, 22.12], [-9.52, 3.64, 25.2], [-9.53, 5.47, 26.74], [-9.53, 3.65, 28.33], [-4.77, 0.93, 6.66], [-4.77, 2.76, 8.22], [-4.77, 0.93, 9.77], [-6.36, 0.0, 12.8], [-6.36, 1.83, 14.36], [-6.36, 0.0, 15.91], [-6.36, 1.83, 19.01], [-4.77, 0.92, 20.56], [-6.36, 1.83, 22.12], [-4.78, 0.9, 25.13], [-4.78, 2.74, 26.68], [-4.75, 0.92, 28.23], [-6.36, 3.68, 6.66], [-6.36, 5.51, 8.22], [-6.36, 3.68, 9.77], [-7.94, 2.75, 12.8], [-7.94, 4.59, 14.36], [-7.94, 2.75, 15.91], [-7.94, 4.59, 19.01], [-6.36, 3.67, 20.56], [-7.94, 4.59, 22.12], [-6.39, 3.64, 25.17], [-6.35, 5.47, 26.72], [-6.33, 3.66, 28.3], [-7.95, 6.43, 6.66], [-6.36, 0.01, 8.22], [-7.95, 6.43, 9.77], [-9.53, 5.5, 12.8], [-7.94, -0.92, 14.36], [-9.53, 5.5, 15.91], [-7.94, -0.92, 19.01], [-7.94, 6.42, 20.56], [-7.94, -0.92, 22.12], [-7.94, 6.38, 25.17], [-6.34, -0.04, 26.71], [-7.92, 6.38, 28.29], [-1.59, 0.93, 6.66], [-1.59, 2.76, 8.22], [-1.59, 0.93, 9.77], [-3.18, 0.0, 12.8], [-3.18, 1.83, 14.36], [-3.18, 0.0, 15.91], [-3.18, 1.83, 19.01], [-1.59, 0.92, 20.56], [-3.18, 1.83, 22.12], [-1.57, 0.9, 25.18], [-1.6, 2.77, 26.71], [-1.64, 0.92, 28.22], [-3.18, 3.68, 6.66], [-3.18, 5.51, 8.22], [-3.18, 3.68, 9.77], [-4.77, 2.75, 12.8], [-4.77, 4.59, 14.36], [-4.77, 2.75, 15.91], [-4.77, 4.59, 19.01], [-3.18, 3.67, 20.56], [-4.77, 4.59, 22.12], [-3.18, 3.67, 25.14], [-3.18, 5.5, 26.7], [-3.21, 3.67, 28.25], [-4.77, 6.43, 6.66], [-3.18, 0.01, 8.22], [-4.77, 6.43, 9.77], [-6.36, 5.5, 12.8], [-4.77, -0.92, 14.36], [-6.36, 5.5, 15.91], [-4.77, -0.92, 19.01], [-4.77, 6.42, 20.56], [-4.77, -0.92, 22.12], [-4.78, 6.39, 25.14], [-3.2, -0.02, 26.68], [-4.77, 6.41, 28.26], [-9.53, -1.83, 6.66], [-9.54, 0.01, 8.22], [-9.53, -1.82, 9.77], [0.0, 0.0, 12.8], [-11.12, -0.92, 14.36], [-11.12, -2.75, 15.91], [-11.12, -0.92, 19.01], [-9.53, -1.83, 20.56], [-11.12, -0.92, 22.12], [-9.53, -1.87, 25.18], [-9.55, -0.05, 26.74], [-9.53, -1.89, 28.28], [-11.12, 0.93, 6.66], [-11.12, 2.76, 8.22], [-11.12, 0.93, 9.77], [-1.59, 2.75, 12.8], [-1.59, 4.59, 14.36], [-1.59, 2.75, 15.91], [-1.59, 4.59, 19.01], [-11.12, 0.92, 20.56], [-1.59, 4.59, 22.12], [-11.11, 0.91, 25.18], [-11.12, 2.73, 26.75], [-11.14, 0.9, 28.29], [-1.59, 6.43, 6.66], [-0.0, 0.01, 8.22], [-1.59, 6.43, 9.77], [-3.18, 5.5, 12.8], [-3.18, 7.34, 14.36], [-3.18, 5.5, 15.91], [-3.18, 7.34, 19.01], [-1.59, 6.42, 20.56], [-3.18, 7.34, 22.12], [-1.57, 6.4, 25.17], [-12.7, 5.46, 26.74], [-1.6, 6.38, 28.3], [-10.12, -0.61, 50.95], [-1.53, -0.3, 50.19], [-2.76, 0.91, 50.8], [-11.14, -1.88, 50.27], [-3.36, 6.29, 50.55], [-4.73, 2.48, 50.35], [-2.04, 3.86, 49.92], [-2.99, 2.41, 49.68], [-11.57, 1.3, 49.06], [-11.04, -1.75, 48.37], [-2.71, 5.44, 49.12], [-12.07, 2.92, 48.39], [-1.23, -0.24, 48.26], [-3.03, 1.94, 47.89], [-11.33, -0.06, 47.84], [-5.51, 7.23, 47.81], [-3.77, 4.85, 47.71], [-11.05, 4.05, 47.37], [-2.69, 0.23, 47.29], [-3.29, 3.35, 46.76], [-11.38, 0.24, 46.05], [-4.69, 2.97, 45.67], [-1.9, 3.61, 45.63], [-11.42, 4.23, 45.54], [-2.83, 0.13, 45.47], [-11.28, -1.35, 45.16], [-9.76, -2.31, 44.86], [-10.79, 2.89, 44.46], [-1.65, 0.83, 44.25], [-2.21, 3.88, 43.84], [-3.73, 4.84, 43.55], [-11.96, 2.19, 43.24], [-2.29, 2.17, 43.16], [-5.47, 7.05, 43.08], [-2.71, 7.78, 43.04], [-3.84, 6.42, 42.61], [-12.42, 5.44, 41.95], [-11.84, 2.31, 41.42], [-1.87, 2.03, 41.38], [-11.26, -1.24, 41.11], [-1.92, 3.8, 40.83], [-3.82, 6.08, 40.79], [-12.16, 4.02, 40.79], [-4.7, 3.11, 40.75], [-2.92, 0.83, 40.48], [-10.21, -0.04, 40.2], [-3.5, 4.37, 40.17], [-4.07, 7.5, 39.64], [-12.18, 4.35, 38.98], [-5.49, 7.1, 38.54], [-2.69, 7.73, 38.5], [-10.63, 0.11, 38.42], [-3.62, 4.26, 38.34], [-12.07, 2.77, 38.03], [-10.55, 1.82, 37.74], [-10.0, -1.24, 37.33], [-2.45, 4.95, 37.12], [-1.42, -0.25, 36.72], [-2.94, 0.71, 36.43], [-11.17, -1.94, 36.12], [-3.08, 6.3, 36.04], [-4.68, 2.92, 35.96], [-1.91, 3.66, 35.92], [-3.04, 2.3, 35.52], [-11.63, 1.29, 34.82], [-11.02, -1.85, 34.29], [-2.72, 6.11, 34.2], [-12.14, 2.75, 33.83], [-2.73, 7.91, 33.76], [-2.97, 2.01, 33.73], [-11.35, -0.13, 33.71], [-4.01, -0.94, 33.32], [-3.74, 4.97, 33.18], [-11.05, 3.37, 32.45], [-2.7, 0.31, 33.17], [-3.22, 3.36, 32.49], [-11.34, 0.33, 31.92], [-4.81, 3.16, 31.63], [-1.94, 3.16, 31.2], [-11.61, 4.24, 30.98], [-2.84, 0.19, 31.3], [-11.13, -1.19, 30.87], [-9.85, -2.34, 31.41], [-1.79, 1.41, 30.58], [-4.56, 0.76, 50.95], [-7.09, -1.68, 50.19], [-8.32, -0.47, 50.8], [-5.58, -0.5, 50.27], [-8.92, 4.91, 50.55], [-10.29, 1.11, 50.35], [-7.6, 2.49, 49.92], [-8.55, 1.04, 49.68], [-6.01, 2.68, 49.06], [-5.48, -0.38, 48.37], [-8.27, 4.07, 49.12], [-6.51, 4.3, 48.39], [-6.79, -1.61, 48.26], [-8.59, 0.56, 47.89], [-5.77, 1.32, 47.84], [-11.07, 5.86, 47.81], [-9.33, 3.47, 47.71], [-5.48, 5.43, 47.37], [-8.25, -1.15, 47.29], [-8.85, 1.98, 46.76], [-5.82, 1.62, 46.05], [-10.25, 1.59, 45.67], [-7.46, 2.23, 45.63], [-5.86, 5.61, 45.54], [-8.39, -1.25, 45.47], [-5.72, 0.02, 45.16], [-4.2, -0.93, 44.86], [-5.23, 4.26, 44.46], [-7.21, -0.55, 44.25], [-7.77, 2.5, 43.84], [-9.29, 3.46, 43.55], [-6.4, 3.57, 43.24], [-7.85, 0.8, 43.16], [-11.03, 5.67, 43.08], [-8.27, 6.41, 43.04], [-9.4, 5.04, 42.61], [-6.86, 6.81, 41.95], [-6.28, 3.68, 41.42], [-7.43, 0.65, 41.38], [-5.7, 0.14, 41.11], [-7.48, 2.42, 40.83], [-9.38, 4.71, 40.79], [-6.6, 5.4, 40.79], [-10.26, 1.73, 40.75], [-8.48, -0.55, 40.48], [-4.65, 1.34, 40.2], [-9.06, 3.0, 40.17], [-9.64, 6.12, 39.64], [-6.62, 5.73, 38.98], [-11.05, 5.72, 38.54], [-8.25, 6.36, 38.5], [-5.07, 1.48, 38.42], [-9.18, 2.88, 38.34], [-6.51, 4.15, 38.03], [-4.99, 3.19, 37.74], [-4.43, 0.14, 37.33], [-8.01, 3.58, 37.12], [-6.98, -1.62, 36.72], [-8.5, -0.67, 36.43], [-5.61, -0.56, 36.12], [-8.64, 4.92, 36.04], [-10.24, 1.54, 35.96], [-7.47, 2.28, 35.92], [-8.6, 0.93, 35.53], [-6.07, 2.67, 34.83], [-5.46, -0.47, 34.3], [-8.28, 4.74, 34.21], [-6.58, 4.12, 33.83], [-8.29, 6.54, 33.77], [-8.53, 0.64, 33.75], [-5.78, 1.25, 33.72], [-9.55, -2.3, 33.32], [-9.33, 3.61, 33.22], [-5.49, 4.74, 32.44], [-8.24, -1.05, 33.18], [-8.79, 2.01, 32.54], [-5.79, 1.73, 31.94], [-10.37, 1.79, 31.65], [-7.51, 1.89, 31.26], [-6.12, 5.59, 31.0], [-8.38, -1.13, 31.3], [-5.64, 0.19, 30.9], [-4.35, -0.98, 31.42], [-7.43, 0.18, 30.58]], "largest_force_eV_per_A": 0.057}, "notes_on_the_results": {"warnings": ["Alone, the slab of Ge₃N₄ has states deep in its gap, as a face that isn't fully reconstructed does. Its bare levels, the dipole and the work may therefore be far from a real surface's, and so may the line-up where the crystals hardly bond."]}, "run_times": ["structure search with the learned potential PET-MAD and D3 (300 atoms): 767 s on 16 vCPUs (AMD EPYC).", "r²SCAN+rVV10 potentials and edges of a bulk crystal in our DFT code, 2 runs (3 to 28 atoms): 9 to 26 s each on 16 vCPUs (AMD EPYC).", "HSE06 band edges of a bulk crystal in our DFT code (3 atoms): 17 s on 16 vCPUs (AMD EPYC).", "HSE06 band edges of a bulk crystal in our DFT code (28 atoms): 16 s on 60 vCPUs (AMD EPYC).", "r²SCAN+rVV10 relaxation of a slab in our DFT code, 3 runs (132 to 300 atoms): 121 to 1,616 s each on 16 vCPUs (Intel Xeon).", "r²SCAN+rVV10 single point of a slab in our DFT code (300 atoms): 388 s on 60 vCPUs (AMD EPYC).", "r²SCAN+rVV10 single point of a slab in our DFT code, 2 runs (132 to 168 atoms): 193 to 196 s each on 16 vCPUs (Intel Xeon)."]}